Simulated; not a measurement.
{"formula": "Sc4ZnGa", "space_group": "P2_1/m", "property": "Bader charges", "method": {"name": "r²SCAN, with Bader's analysis of the density", "program": "our DFT code", "known_error": "In our tests on over 100 crystals, our DFT code's and VASP's mean charges of an element differed by 0.01 e in the median, and by about 0.3 e at most, in perchlorates, where our DFT code's match a calculation with all the electrons."}, "notes": ["Sites are numbered by element in the order of the structure's list, and are given only where an element's atoms differ by 0.05 e or more.", "A Bader charge is not an oxidation state: in a salt it's usually smaller, and in an alloy it also counts how the atoms share the space.", "Our own script averages the atoms' charges, and gives any maximum of the density on a bond between two like atoms of a non-metal or metalloid to those atoms.", "Electrons between the atoms, as in an electride, count as an atom's unless the density has a maximum there."], "structure": {"cell": {"a": 6.173, "b": 4.7, "c": 8.464, "beta": 90.22}, "sites": [["Sc", "2e", 0.0171, 0.25, 0.2929], ["Sc", "2e", 0.1846, 0.25, 0.9321], ["Sc", "2e", 0.5221, 0.25, 0.2102], ["Sc", "2e", 0.696, 0.25, 0.5796], ["Zn", "2e", 0.7262, 0.25, 0.902], ["Ga", "2e", 0.2293, 0.25, 0.6016]], "relaxed_in": "r²SCAN", "starting_structure": "a guess, made by putting other elements into another crystal's structure, and relaxing or resizing it with learned potentials"}, "values": {"mean_charges_e": {"Sc": 1.26, "Zn": -2.53, "Ga": -2.52}, "charges_of_unlike_sites_e": {"Sc1": 1.22, "Sc2": 1.3, "Sc3": 1.24, "Sc4": 1.29}, "mean_basin_volumes_Å3": {"Sc": 13.9, "Zn": 33.1, "Ga": 34.2}}, "ground_state": {"method": "r²SCAN", "program": "our DFT code", "energy_above_hull_meV_per_atom": 6, "magnetic_order": "none"}, "run_times": {"this_property": ["Our DFT code, r²SCAN single point with Bader charges (12 atoms, 336 k-points): 20 s on 16 vCPUs (AMD EPYC)."]}}